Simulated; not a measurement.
{"material": "P2₁/m PbTi₃O₇(100) on Fm-3m LiI(110)", "family": "junctions of semiconductors and insulators", "design": {"substrate": "LiI", "film": "PbTi3O7", "fit": 1}, "method": "One abrupt interface between two stoichiometric slabs in vacuum, at 0 K, with the film strained to the substrate. Indices are on the axes of each space group's standard setting. Each crystal was relaxed beforehand in r²SCAN+rVV10 in VASP. The learned potential PET-MAD ranked its faces and endings, and with D3 chose the arrangement, and but for magnetic metals and some other magnets set the film's thinning and inner displacements and each slab's far face, which DFT holds as they are. r²SCAN+rVV10 in our DFT code (PAW, 480 eV, dipole correction) relaxed up to 6 Å on each side of the interface, and the same atoms of each slab alone, for up to three pairs of endings. The values are those of the pair with the highest work of separation less the cost of its two cuts, which is the potential's less what the bare slabs gain in DFT. Band edges are those of the unstrained bulk crystals in HSE06, plus any spin–orbit shift from r²SCAN in VASP, lined up by the atoms' potentials in each slab's middle, and followed to the interface along any field there.", "check_against_measurements": {"summary": "The valence offsets were compared with published measurements on 103 pairs, whatever face was measured, and the conduction offsets on 40, many of them derived from measured gaps. They were 0.91 and 0.93 eV off (root mean square). Half of the valence offsets were within 0.38 eV, but 19 missed by over 1 eV, and the worst by 3.9 eV. Sorted afterwards, those with a face that is said to be made neutral by a partly filled plane, or with a warning of a field, did no better than predicting no change, and those with a gap of over 6 eV were about 1.2 eV off. The work and the dipole are unchecked. About a fifth of the library was added after this comparison: most of its magnets, ordered alloys and semimetals, every crystal of over 24 atoms, and those with Pr, Nd or a noble gas.", "properties": {"valence offset": {"bar": "missed, with a mean error in a change of 0.92 eV, against a bar of 0.35 and 1.76 for predicting no change", "least_change_taken_as_resolved": "0.95 eV"}, "conduction offset": {"bar": "missed, with a mean error in a change of 0.70 eV, against a bar of 0.35 and 1.42 for predicting no change", "least_change_taken_as_resolved": "0.95 eV"}}}, "known_limit": "Our DFT code often warns that a k-mesh, which is shifted off Γ, lacks the crystal's symmetry. For 107 bulk crystals with that warning, the HSE06 gaps were within 0.1 eV of VASP's. Its effect on the slabs is untested.", "warnings": ["Nothing tests how far the two crystals would react in time, or whether this interface could be grown. Other faces, endings or oxygen contents can give very different values."], "caution": "Some of these results are doubtful; see the notes after them.", "substrate": {"formula": "LiI", "space_group": "Fm-3m", "lattice_lengths_A": [5.97, 5.97, 5.97], "face": "(110)", "cells_in_the_ending": 1, "outer_planes_before_relaxing": "LiI, LiI at 2.1 Å", "on_the_relaxed_bare_face": "each element's outermost atom lies at a depth of 0.0 Å for I and 0.4 Å for Li", "hse06_gap_eV": 4.96, "r2scan_rvv10_gap_without_spin_orbit_coupling_eV": 4.96, "spin_orbit_coupling_included": true, "bare_ionisation_energy_eV": 6.3, "bare_electron_affinity_eV": 1.33}, "film": {"formula": "PbTi3O7", "space_group": "P2_1/m", "lattice_lengths_A": [6.585, 3.808, 10.722], "face": "(100)", "cells_in_the_ending": 1, "outer_planes_before_relaxing": "PbO, O at 1.0 Å, TiO₂ at 1.6 Å, Ti at 2.0 Å (the cut goes through a plane of Pb₂O, and leaves it partly filled, with PbO)", "on_the_relaxed_bare_face": "each element's outermost atom lies at a depth of 0.0 Å for Pb, 0.6 Å for O and 2.1 Å for Ti", "note": "The lattice lengths are the unstrained crystal's, and the bare levels the strained film's.", "hse06_gap_eV": 3.29, "r2scan_rvv10_gap_without_spin_orbit_coupling_eV": 2.32, "spin_orbit_coupling_included": true, "bare_ionisation_energy_eV": 5.7, "bare_electron_affinity_eV": 2.42}, "fit": "2 cells of PbTi₃O₇(100) on 3 of LiI(110), with [010] along [1-1-2], in 75.6 Å² and 186 atoms; the film is strained by −3.6% and −4.0% in the plane and +3.5% along its normal", "values": {"valence_offset_eV": -0.27, "conduction_offset_eV": -1.95, "work_of_separation_J_per_m2": 0.39, "shortest_distance_across_A": 1.86, "interface_dipole_eV": -0.87, "alignment": "staggered (type II), with the lower conduction edge in PbTi₃O₇ and the higher valence edge in LiI"}, "standard_errors": {}, "definitions": {"valence_offset_eV": "The film's valence edge less the substrate's.", "conduction_offset_eV": "The film's conduction edge less the substrate's.", "work_of_separation_J_per_m2": "The energy to part the interface into two relaxed slabs, with the film still strained.", "shortest_distance_across_A": "The shortest distance between an atom of the substrate and one of the film.", "interface_dipole_eV": "How far joining raises the film's levels against the substrate's, from where a common vacuum level puts them."}, "search": ["the learned potential PET-MAD, with D3's dispersion, relaxed 32 placings, and has a work of separation of 0.40 J/m² for this one", "LiI ends, before relaxing and in one cell of its face, in LiI, LiI at 2.1 Å", "PbTi₃O₇ ends, before relaxing and in one cell of its face, in PbO, O at 1.0 Å, TiO₂ at 1.6 Å, Ti at 2.0 Å (the cut goes through a plane of Pb₂O, and leaves it partly filled, with PbO)"], "other_endings": [], "bonding": "shortest distance across 1.86 Å (O–Li, the film's atom first); contacts within 1.17 times their covalent radii and 0.7 Å of both atoms' shortest: O–Li 2.6 per nm² at 1.86–2.15 Å", "structure": {"cell_A": [[4.222, 5.97, 0.0], [-8.443, 5.97, 0.0], [0.0, 0.0, 53.76]], "symbols": "Li I Li I Li I Li I Li I Li I Li I Li I Li I Li I Li I Li I Li I Li I Li I Li I Li I Li I Li I Li I Li I Li I Li I Li I Li I Li I Li I Pb O O O Ti O Ti O O Ti O O Ti O O Ti O Ti O O O Pb Pb O O O Ti O Ti O O Ti O O Ti O O Ti O Ti O O O Pb Pb O O O Ti O Ti O O Ti O O Ti O O Ti O Ti O O O Pb Pb O O O Ti O Ti O O Ti O O Ti O O Ti O Ti O O O Pb Pb O O O Ti O Ti O O Ti O O Ti O O Ti O Ti O O O Pb Pb O O O Ti O Ti O O Ti O O Ti O O Ti O Ti O O O Pb", "substrate_atoms": 54, "positions_from_the_learned_potential_A": [[-4.22, 5.98, 7.36], [-4.21, 8.96, 6.93], [-2.1, 8.96, 8.86], [-2.11, 5.97, 9.14], [-4.22, 5.97, 11.27], [-4.22, 8.95, 11.19], [-2.11, 8.96, 13.27], [-2.11, 5.97, 13.27], [-4.22, 5.97, 15.38], [-4.22, 8.96, 15.38], [-2.11, 8.96, 17.49], [-2.11, 5.97, 17.49], [-4.11, 5.99, 19.6], [-4.21, 8.96, 19.65], [-1.95, 8.91, 21.62], [-2.05, 6.04, 21.66], [-4.1, 6.13, 23.46], [-4.17, 8.96, 24.29], [0.0, 0.01, 7.36], [0.01, 2.99, 6.93], [-6.32, 8.96, 8.86], [-6.33, 5.97, 9.14], [0.0, 0.0, 11.27], [-0.0, 2.98, 11.19], [-6.33, 8.96, 13.27], [-6.33, 5.97, 13.27], [-8.44, 5.97, 15.38], [-0.0, 2.99, 15.38], [2.11, 2.99, 17.49], [-6.33, 5.97, 17.49], [4.13, 5.95, 19.59], [-0.03, 2.96, 19.55], [1.89, 3.01, 21.65], [-6.28, 6.0, 21.61], [-4.23, 11.79, 23.28], [-0.01, 2.62, 23.75], [0.0, 5.98, 7.36], [-4.21, 2.99, 6.93], [-2.1, 2.99, 8.86], [2.11, 5.97, 9.14], [0.0, 5.97, 11.27], [-0.0, 8.95, 11.19], [-2.11, 2.99, 13.27], [2.11, 5.97, 13.27], [0.0, 5.97, 15.38], [-4.22, 2.99, 15.38], [-2.11, 2.99, 17.49], [2.11, 5.97, 17.49], [0.01, 5.99, 19.61], [-4.19, 2.99, 19.55], [-2.08, 3.01, 21.8], [2.06, 5.87, 21.66], [-1.86, 9.05, 25.96], [-4.27, 3.33, 23.7], [-4.72, 6.59, 46.83], [-4.42, 4.13, 46.37], [-6.54, 5.63, 45.7], [0.73, 2.73, 45.09], [-0.64, 3.7, 44.91], [-2.14, 2.52, 45.37], [-3.74, 3.65, 44.83], [-2.35, 4.91, 44.42], [-5.01, 4.55, 43.72], [-6.55, 5.63, 43.88], [-5.73, 7.3, 43.62], [0.32, 0.78, 43.3], [1.15, 2.43, 43.07], [-0.46, 3.57, 43.02], [-3.15, 3.23, 42.42], [-1.82, 4.53, 42.03], [-3.4, 5.65, 41.7], [-4.83, 4.42, 41.72], [-6.27, 5.44, 41.72], [1.29, 2.34, 41.22], [-1.46, 4.28, 40.33], [-0.73, 1.5, 40.09], [-5.52, 7.17, 39.99], [-4.79, 4.38, 39.75], [-7.55, 6.35, 38.89], [0.03, 3.25, 38.34], [-1.44, 4.25, 38.36], [-2.84, 3.0, 38.33], [-4.46, 4.15, 38.01], [-3.06, 5.4, 37.63], [-5.78, 5.1, 37.07], [-7.33, 6.19, 37.07], [-6.52, 7.85, 36.82], [-0.47, 1.33, 36.51], [0.34, 2.99, 36.26], [-1.21, 4.08, 36.25], [-3.92, 3.78, 35.7], [-2.53, 5.04, 35.32], [-4.14, 6.18, 34.99], [-5.55, 4.94, 34.97], [-7.01, 5.93, 34.98], [0.56, 2.84, 34.43], [-2.19, 4.8, 33.58], [-1.47, 2.02, 33.34], [-6.26, 7.69, 33.24], [-5.53, 4.91, 33.0], [0.16, 0.89, 32.09], [-0.7, 3.74, 31.61], [-2.14, 4.75, 31.59], [-3.58, 3.53, 31.62], [-5.16, 4.65, 31.28], [-3.84, 5.96, 30.94], [-6.56, 5.61, 30.32], [0.29, 0.8, 30.26], [1.18, 2.42, 29.97], [-1.25, 1.89, 29.69], [-0.43, 3.56, 29.37], [-1.97, 4.63, 29.59], [-4.68, 4.3, 29.03], [-3.25, 5.49, 28.46], [-4.87, 6.68, 27.96], [-6.35, 5.48, 28.43], [-7.72, 6.44, 28.21], [-0.29, 3.55, 27.6], [-2.85, 4.89, 26.92], [-2.33, 2.68, 26.37], [-2.61, 9.58, 46.83], [-2.31, 7.11, 46.37], [-4.43, 8.62, 45.7], [2.84, 5.71, 45.09], [1.47, 6.69, 44.91], [-0.03, 5.5, 45.37], [-1.63, 6.64, 44.83], [-0.24, 7.89, 44.42], [-2.9, 7.53, 43.72], [-4.43, 8.62, 43.88], [-3.62, 10.28, 43.62], [2.43, 3.77, 43.3], [3.26, 5.42, 43.07], [1.65, 6.55, 43.02], [-1.04, 6.22, 42.42], [0.29, 7.52, 42.03], [-1.29, 8.63, 41.7], [-2.72, 7.41, 41.72], [-4.16, 8.42, 41.72], [3.4, 5.32, 41.22], [0.65, 7.26, 40.33], [1.38, 4.49, 40.09], [-3.41, 10.15, 39.99], [-2.68, 7.37, 39.75], [-5.44, 9.33, 38.89], [2.14, 6.24, 38.34], [0.67, 7.23, 38.36], [-0.73, 5.99, 38.33], [-2.35, 7.14, 38.01], [-0.95, 8.39, 37.63], [-3.67, 8.08, 37.07], [-5.22, 9.18, 37.07], [-4.41, 10.83, 36.82], [1.64, 4.32, 36.51], [2.45, 5.98, 36.26], [0.9, 7.07, 36.25], [-1.81, 6.77, 35.7], [-0.42, 8.02, 35.32], [-2.03, 9.16, 34.99], [-3.44, 7.92, 34.97], [-4.9, 8.91, 34.98], [2.67, 5.83, 34.43], [-0.08, 7.79, 33.58], [0.64, 5.01, 33.34], [-4.14, 10.67, 33.24], [-3.42, 7.89, 33.0], [2.28, 3.86, 32.11], [1.42, 6.71, 31.64], [-0.02, 7.73, 31.61], [-1.47, 6.52, 31.61], [-3.04, 7.63, 31.3], [-1.72, 8.92, 30.91], [-4.4, 8.62, 30.24], [2.41, 3.78, 30.31], [3.28, 5.39, 29.97], [0.89, 4.85, 29.74], [1.69, 6.51, 29.36], [0.17, 7.6, 29.61], [-2.54, 7.28, 28.83], [-1.08, 8.51, 28.56], [-2.71, 9.65, 27.81], [-4.19, 8.43, 28.39], [-5.59, 9.44, 28.06], [1.73, 6.42, 27.6], [-0.46, 8.32, 26.96], [1.5, 4.41, 26.51]], "relaxed_positions_A": [[-4.22, 5.98, 7.36], [-4.21, 8.96, 6.93], [-2.1, 8.96, 8.86], [-2.11, 5.97, 9.14], [-4.22, 5.97, 11.27], [-4.22, 8.95, 11.19], [-2.11, 8.96, 13.27], [-2.11, 5.97, 13.27], [-4.22, 5.97, 15.38], [-4.22, 8.96, 15.38], [-2.11, 8.96, 17.49], [-2.11, 5.97, 17.49], [-4.1, 5.97, 19.6], [-4.21, 8.96, 19.67], [-1.99, 8.91, 21.64], [-2.03, 6.03, 21.68], [-4.1, 6.12, 23.46], [-4.15, 8.93, 24.3], [0.0, 0.01, 7.36], [0.01, 2.99, 6.93], [-6.32, 8.96, 8.86], [-6.33, 5.97, 9.14], [0.0, 0.0, 11.27], [-0.0, 2.98, 11.19], [-6.33, 8.96, 13.27], [-6.33, 5.97, 13.27], [-8.44, 5.97, 15.38], [0.0, 2.99, 15.38], [2.11, 2.99, 17.49], [-6.33, 5.97, 17.49], [4.12, 5.96, 19.61], [-0.04, 2.96, 19.58], [1.92, 2.99, 21.68], [-6.29, 5.99, 21.63], [-4.22, 11.78, 23.35], [-0.0, 2.6, 23.8], [0.0, 5.98, 7.36], [-4.21, 2.99, 6.93], [-2.1, 2.99, 8.86], [2.11, 5.97, 9.14], [0.0, 5.97, 11.27], [-0.0, 8.95, 11.19], [-2.11, 2.99, 13.27], [2.11, 5.97, 13.27], [0.0, 5.97, 15.38], [-4.22, 2.99, 15.38], [-2.11, 2.99, 17.49], [2.11, 5.97, 17.49], [0.01, 5.98, 19.6], [-4.18, 2.99, 19.57], [-2.07, 2.99, 21.82], [2.05, 5.85, 21.73], [-1.84, 9.03, 25.96], [-4.26, 3.33, 23.72], [-4.72, 6.59, 46.84], [-4.42, 4.13, 46.38], [-6.53, 5.63, 45.71], [0.74, 2.73, 45.1], [-0.64, 3.7, 44.92], [-2.13, 2.52, 45.38], [-3.74, 3.65, 44.84], [-2.35, 4.91, 44.43], [-5.0, 4.55, 43.73], [-6.54, 5.63, 43.89], [-5.73, 7.3, 43.63], [0.32, 0.78, 43.31], [1.15, 2.43, 43.08], [-0.45, 3.57, 43.03], [-3.14, 3.23, 42.43], [-1.81, 4.53, 42.04], [-3.39, 5.65, 41.71], [-4.82, 4.42, 41.73], [-6.27, 5.44, 41.73], [1.3, 2.34, 41.23], [-1.45, 4.28, 40.34], [-0.72, 1.5, 40.1], [-5.51, 7.17, 40.0], [-4.79, 4.38, 39.76], [-7.54, 6.35, 38.91], [0.03, 3.25, 38.35], [-1.44, 4.25, 38.37], [-2.84, 3.0, 38.34], [-4.45, 4.15, 38.02], [-3.06, 5.4, 37.64], [-5.78, 5.1, 37.08], [-7.33, 6.19, 37.08], [-6.51, 7.85, 36.83], [-0.46, 1.33, 36.52], [0.35, 2.99, 36.27], [-1.2, 4.08, 36.27], [-3.92, 3.78, 35.71], [-2.52, 5.04, 35.33], [-4.14, 6.18, 35.0], [-5.54, 4.94, 34.98], [-7.01, 5.93, 34.99], [0.56, 2.84, 34.44], [-2.19, 4.8, 33.59], [-1.46, 2.02, 33.35], [-6.25, 7.69, 33.25], [-5.53, 4.91, 33.01], [0.16, 0.89, 32.1], [-0.7, 3.74, 31.62], [-2.14, 4.75, 31.59], [-3.59, 3.54, 31.62], [-5.17, 4.66, 31.28], [-3.85, 5.98, 30.93], [-6.57, 5.62, 30.31], [0.29, 0.81, 30.26], [1.17, 2.43, 29.98], [-1.24, 1.89, 29.67], [-0.43, 3.57, 29.36], [-1.97, 4.63, 29.59], [-4.69, 4.31, 29.04], [-3.26, 5.49, 28.47], [-4.88, 6.68, 27.97], [-6.36, 5.49, 28.42], [-7.73, 6.45, 28.19], [-0.29, 3.58, 27.59], [-2.85, 4.89, 26.93], [-2.32, 2.69, 26.38], [-2.61, 9.58, 46.84], [-2.31, 7.11, 46.38], [-4.42, 8.62, 45.71], [2.85, 5.71, 45.1], [1.47, 6.69, 44.92], [-0.02, 5.5, 45.38], [-1.63, 6.64, 44.84], [-0.24, 7.9, 44.43], [-2.89, 7.53, 43.73], [-4.43, 8.62, 43.89], [-3.62, 10.28, 43.63], [2.43, 3.77, 43.31], [3.26, 5.42, 43.08], [1.66, 6.55, 43.03], [-1.03, 6.22, 42.43], [0.3, 7.52, 42.04], [-1.28, 8.63, 41.71], [-2.71, 7.41, 41.73], [-4.15, 8.43, 41.73], [3.41, 5.32, 41.23], [0.66, 7.27, 40.34], [1.39, 4.49, 40.1], [-3.4, 10.15, 40.0], [-2.68, 7.37, 39.76], [-5.43, 9.33, 38.91], [2.14, 6.24, 38.35], [0.67, 7.23, 38.37], [-0.73, 5.99, 38.34], [-2.34, 7.14, 38.02], [-0.95, 8.39, 37.64], [-3.67, 8.08, 37.08], [-5.22, 9.18, 37.08], [-4.4, 10.83, 36.83], [1.65, 4.32, 36.52], [2.46, 5.98, 36.27], [0.91, 7.07, 36.27], [-1.81, 6.77, 35.71], [-0.41, 8.02, 35.33], [-2.03, 9.16, 35.0], [-3.43, 7.92, 34.98], [-4.9, 8.91, 34.99], [2.67, 5.83, 34.44], [-0.08, 7.79, 33.59], [0.65, 5.01, 33.35], [-4.14, 10.67, 33.25], [-3.42, 7.89, 33.01], [2.29, 3.86, 32.11], [1.42, 6.72, 31.64], [-0.02, 7.74, 31.61], [-1.48, 6.53, 31.61], [-3.05, 7.64, 31.31], [-1.74, 8.93, 30.9], [-4.41, 8.63, 30.23], [2.41, 3.78, 30.31], [3.27, 5.4, 29.99], [0.89, 4.86, 29.73], [1.69, 6.53, 29.36], [0.17, 7.61, 29.61], [-2.55, 7.28, 28.83], [-1.09, 8.52, 28.56], [-2.72, 9.65, 27.82], [-4.2, 8.44, 28.39], [-5.59, 9.45, 28.05], [1.71, 6.43, 27.6], [-0.46, 8.31, 26.98], [1.51, 4.43, 26.51]], "largest_force_eV_per_A": 0.031}, "notes_on_the_results": {"warnings": ["In the slab of PbTi₃O₇, the elements' potentials have shifted from the bulk's by amounts that differ by 0.40 eV, and their mean places its edges.", "PbTi₃O₇'s bare levels, and so the dipole, are those of its partly filled plane, and may be far from a real surface's. So may the line-up, where the crystals hardly bond.", "The joined cell has rearranged, moving an atom of Li in LiI by 4.2 Å and an atom of Pb in PbTi₃O₇ by 1.9 Å, and another search could end elsewhere.", "The crystals have begun to react or mix, and the values include that. These atoms have lost at least half of their shortest bonds to their own crystal, and are bonded to the other: 1 Li of LiI (from I to O).", "Alone, the slab of PbTi₃O₇ has rearranged, moving an atom of Pb by 1.9 Å, much as in the joined cell. Its bare levels are that slab's, and the work is measured against it."]}, "run_times": ["structure search with the learned potential PET-MAD and D3 (186 atoms): 659 s on 16 vCPUs (AMD EPYC).", "r²SCAN+rVV10 potentials and edges of a bulk crystal in our DFT code, 2 runs (2 to 22 atoms): 4 to 18 s each on 16 vCPUs (AMD EPYC).", "HSE06 band edges of a bulk crystal in our DFT code (2 atoms): 6 s on 16 vCPUs (AMD EPYC).", "HSE06 band edges of a bulk crystal in our DFT code (22 atoms): 10 s on 60 vCPUs (AMD EPYC).", "r²SCAN+rVV10 relaxation of a slab in our DFT code, 3 runs (54 to 186 atoms): 32 to 405 s each on 16 vCPUs (AMD EPYC, Intel Xeon).", "r²SCAN+rVV10 single point of a slab in our DFT code, 3 runs (54 to 186 atoms): 28 to 711 s each on 16 vCPUs (AMD EPYC, Intel Xeon)."]}